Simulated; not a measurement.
{"series": "Thermal ALD on Al₃Ta(110) from Ta(CH3)3Cl2", "what_changes": "the co-reactant", "about": "These values are gathered from the members' own records, and the series may have further members that aren't given here. A pair of members is compared in the methods that have both. The methods disagree on it if two put it in opposite orders, each by more than any stated margin, and it's otherwise too close to tell if one is within that margin. Signs are counted likewise. A percentage is null where the mean size is within the margin. Agreement between methods doesn't show that they're right.", "quantities": [{"quantity": "the lowest temperature at which the film grows, limited or not, in K", "methods_and_checks": ["Our own mean-field simulations of thermal ALD on one face of the film, every 25 °C from 50 to 650 °C, with rate constants from plane-wave DFT: rev-vdW-DF2's structures and vibrations, and each functional's single points. Doses are 10 Pa of the precursor for 2 s and 100 Pa of each co-reactant for 10 s. optB88-vdW is close kin to rev-vdW-DF2, and RPBE has no dispersion, which can give a molecule a false barrier to landing. The model has only the film's own surface and buries free carbon only where a quantity says so, so it can miss the decomposition that ends a real window. It assumes that by-products never return, so that an uphill cycle can run, that a dose of Si or B limits itself, and that just one layer of a compound film can react in a cycle, and mixes freely. It also assumes that H and a co-reactant's own species don't crowd the precursor's, though in DFT's layers they do. Many windows rest on that, so a note gives rev-vdW-DF2's value with shared crowding where it differs. Each cycle has its own list of steps, whose choice can change a carbon-bearing precursor's growth hundreds of times, and decide whether there is any. A full layer can jam, since a step's products need their whole size in it, which can give a false lack of growth. Growth can be very sensitive to those sizes: making one residue 7% smaller cut one cycle's a hundredfold, and giving fragments that differ only in H their own sizes, in place of one, moved some onsets by over 200 K, in several functionals alike. Growth counts as the film's where it's near its composition, the precursor doesn't go on depositing with its residues, and no one foreign solid stays favoured, with over one atom a nm² of its foreign elements on the face, through all the doses (in unlimited growth, the precursor's) of the last cycle, or of most of the last ones where they swing. One usually is after some dose, so a real film may be impure. Growth doesn't count as self-limited where a longer dose of the precursor, or of a co-reactant with Al or Zn, was found to raise the deposit steeply, to several layers. All four functionals put every checked deposition from a halide, a carbonyl or RuO4 too far uphill, by about half of its enthalpy's mean size, so a lack of growth, or etching, may be false even where they agree. This model missed our pass mark against published processes (70% of each outcome right, and temperatures within 50 K, better than guessing their median and 75% in order). So did an earlier version, whose cases guided its changes. It ran at its own doses, on flat faces, and is fitted to no case, but wasn't built blind to any. Growth counted, self-limited or not, at any temperature that the paper tried, unless one foreign solid stayed favoured. The figures are rev-vdW-DF2's. Its new cases are too few for a pass. Of 6 processes that grew the metal, it grew it in 3, but all of those are just old cases with one more dose. In 6 that grew an oxide or a nitride, it grew no metal, but nothing else either. For 7 precursors, its temperatures of decomposition were a mean 219 K from the published ones (42% of the absolute temperature; +162 K with its sign), or 120 K (23%; +40 K) if their carbon can become graphite, against 85 K for guessing their median. Many of the published ones are only upper bounds, and one is disputed. On the old cases, which are no test of the changes, it grew the metal in 19 of the 24 that did (RPBE in 4, and rev-vdW-DF2 in 2 if every adsorbate crowds every other), and wrongly in 3 of the 11 that didn't. It was off by 78 K (16%; +58 K) in 18 lowest reported temperatures of growth, against 47 K for guessing, and by 267 K (50%; +255 K) in 8 of decomposition, or 126 K (24%; +37 K) with graphite, against 86 K. Temperatures outside 50 to 650 °C count as those ends, and without graphite 9 of the 15 precursors didn't decompose below 650 °C. Most of the processes that grew the metal burn the ligands of Ru, Rh or Ir, and none confirms the model's growth from a chloride, or of a silicide or an aluminide. The model also missed our pass mark on published processes for Co, Cu, Ni, Pt, W and four nitrides, with no silicide or aluminide among them. They were listed beforehand, but the model was then changed after runs on closely related cycles, and a few weren't calculated. In rev-vdW-DF2 it grew the metal in 13 of 15 that did (7 if every adsorbate crowds every other, and 4 in RPBE), though two of those were only a Cu precursor's own decomposition. The count stayed at 13 until more of nitrogen's steps were added, which made it 14, but that came after these results had been seen, so the gain is no test. It grew the metal in just 2 of 12 more that had been set aside as poorer tests. It grew a conducting nitride in 2 of 10 that did, and only from 450 °C. Of 28 that gave an oxide, another nitride or nothing, it wrongly grew the conductor in 11 (4 with that crowding), and nothing in 14. With O₂ or O₃ as the only co-reactant, all 12 processes of Co, Cu, Ni and W really gave oxides, but it gave the metal in 7. It was off by a mean 122 K (23% of the absolute temperature; +89 K with its sign) in 11 lowest reported temperatures of growth, most of all on the nitrides, against 79 K for guessing their median. In 11 temperatures of decomposition, many only bounds and none on Cu or Ni, it was off by 264 K (51%; +264 K), or 135 K (26%; +84 K) with graphite, against 66 K. Those figures count as 650 °C the 2 that didn't grow below that, and the 7 that didn't decompose (1 with graphite)."], "members": [{"member": "Al(C2H5)3", "note": "None up to 923 K in rev-vdW-DF2, r²SCAN+rVV10, optB88-vdW and RPBE. How much of it would form wasn't calculated. Any metal from the precursor by itself grows at this compound face's rates, though it would soon cover the face, so such growth may be false. The precursor's carbon has no sink in the model's main runs, so any that stays shuts the face, and limits the growth by assumption. A lack of deposition by the precursor alone, or a window's upper end, is therefore no sign that it's stable. In the other limit, if its carbon can also become graphite with no barrier, which may be too easy, the precursor alone first goes on depositing at 350 °C in rev-vdW-DF2. Only bare C atoms and chains become graphite, so any other fragments can jam the face, and delay that by over 100 K. In rev-vdW-DF2 at 275 to 400 °C a dose converts or removes nearly all of the main solid in the one layer within reach, so with a deeper reach it might go on."}, {"member": "Al(CH3)2Cl and then H2", "note": "None up to 923 K in rev-vdW-DF2, optB88-vdW and RPBE. Any metal from the precursor by itself grows at this compound face's rates, though it would soon cover the face, so such growth may be false. The precursor's carbon has no sink in the model's main runs, so any that stays shuts the face, and limits the growth by assumption. A lack of deposition by the precursor alone, or a window's upper end, is therefore no sign that it's stable. In the other limit, if its carbon can also become graphite with no barrier, which may be too easy, the precursor alone first goes on depositing at 350 °C in rev-vdW-DF2. Only bare C atoms and chains become graphite, so any other fragments can jam the face, and delay that by over 100 K. No calculated solid limits how fast AlHCl2 can leave, so that volatility is assumed. In r²SCAN+rVV10 the equations couldn't be integrated at some temperatures up to 400 °C, which count as giving no growth. In rev-vdW-DF2 at 325 to 400 °C a dose converts or removes nearly all of the main solid in the one layer within reach, so with a deeper reach it might go on."}, {"member": "Al(CH3)3", "note": "None up to 923 K in RPBE. How much of it would form wasn't calculated. At 275 °C rev-vdW-DF2 favours solid TaC after Al(CH3)3, by 0.78 eV an atom. The model keeps such atoms on top, for another dose to remove, so a real film may be less pure, or that solid. Any metal from the precursor by itself grows at this compound face's rates, though it would soon cover the face, so such growth may be false. The precursor's carbon has no sink in the model's main runs, so any that stays shuts the face, and limits the growth by assumption. A lack of deposition by the precursor alone, or a window's upper end, is therefore no sign that it's stable. In the other limit, if its carbon can also become graphite with no barrier, which may be too easy, the precursor alone first goes on depositing at 350 °C in rev-vdW-DF2. Only bare C atoms and chains become graphite, so any other fragments can jam the face, and delay that by over 100 K. Growth counts as self-limited at 250 to 275 °C in r²SCAN+rVV10, but may not be saturated, since at up to 100 K less the deposit rises steeply with a longer dose. In rev-vdW-DF2 at 250 to 400 °C a dose converts or removes nearly all of the main solid in the one layer within reach, so with a deeper reach it might go on."}, {"member": "Al(CH3)3 and then H2", "note": "None up to 923 K in rev-vdW-DF2 and RPBE. How much of it would form wasn't calculated. Any metal from the precursor by itself grows at this compound face's rates, though it would soon cover the face, so such growth may be false. The precursor's carbon has no sink in the model's main runs, so any that stays shuts the face, and limits the growth by assumption. A lack of deposition by the precursor alone, or a window's upper end, is therefore no sign that it's stable. In the other limit, if its carbon can also become graphite with no barrier, which may be too easy, the precursor alone first goes on depositing at 350 °C in rev-vdW-DF2. Only bare C atoms and chains become graphite, so any other fragments can jam the face, and delay that by over 100 K. In rev-vdW-DF2 at 250 to 400 °C a dose converts or removes nearly all of the main solid in the one layer within reach, so with a deeper reach it might go on."}, {"member": "Al(CH3CH(CH2)CH3)3", "note": "None up to 923 K in optB88-vdW and RPBE. With shared crowding, none. At 75 °C rev-vdW-DF2 favours solid TaH2 (which is unstable to its elements at 300 °C, and so stands for an impure film) after Al(CH3CH(CH2)CH3)3, by 0.04 eV an atom. The model keeps such atoms on top, for another dose to remove, so a real film may be less pure, or that solid. Any metal from the precursor by itself grows at this compound face's rates, though it would soon cover the face, so such growth may be false. The precursor's carbon has no sink in the model's main runs, so any that stays shuts the face, and limits the growth by assumption. A lack of deposition by the precursor alone, or a window's upper end, is therefore no sign that it's stable. In the other limit, if its carbon can also become graphite with no barrier, which may be too easy, the precursor alone first goes on depositing at 350 °C in rev-vdW-DF2. Only bare C atoms and chains become graphite, so any other fragments can jam the face, and delay that by over 100 K. Whether the film grows up to 400 °C in rev-vdW-DF2 is reversed if a metal atom can join or leave the film with one halogen, as at a kink. In rev-vdW-DF2 at 275 to 400 °C a dose converts or removes nearly all of the main solid in the one layer within reach, so with a deeper reach it might go on. Near or below the simulated amounts of H*, DFT's layers rebuild the face or react, so their saturation is unsure, and a real face may go on reacting.", "rev-vdW-DF2": 348.0, "r²SCAN+rVV10": 373.0}, {"member": "Al(N(CH3)2)3 and then H2", "note": "None up to 923 K in rev-vdW-DF2, r²SCAN+rVV10, optB88-vdW and RPBE. In r²SCAN+rVV10 and optB88-vdW it may lie at a temperature above 673 K whose equations couldn't be integrated. With shared crowding, 698 K. How much of it would form wasn't calculated. Any metal from the precursor by itself grows at this compound face's rates, though it would soon cover the face, so such growth may be false. The precursor's carbon has no sink in the model's main runs, so any that stays shuts the face, and limits the growth by assumption. A lack of deposition by the precursor alone, or a window's upper end, is therefore no sign that it's stable. In the other limit, if its carbon can also become graphite with no barrier, which may be too easy, the precursor alone first goes on depositing at 350 °C in rev-vdW-DF2. Only bare C atoms and chains become graphite, so any other fragments can jam the face, and delay that by over 100 K. No calculated solid limits how fast AlHCl2 can leave, so that volatility is assumed. Near or below the simulated amounts of N*, DFT's layers rebuild the face or react, so their saturation is unsure, and a real face may go on reacting."}, {"member": "AlCl3 and then H2", "note": "None up to 923 K in rev-vdW-DF2, r²SCAN+rVV10, optB88-vdW and RPBE. Any metal from the precursor by itself grows at this compound face's rates, though it would soon cover the face, so such growth may be false. The precursor's carbon has no sink in the model's main runs, so any that stays shuts the face, and limits the growth by assumption. A lack of deposition by the precursor alone, or a window's upper end, is therefore no sign that it's stable. In the other limit, if its carbon can also become graphite with no barrier, which may be too easy, the precursor alone first goes on depositing at 350 °C in rev-vdW-DF2. Only bare C atoms and chains become graphite, so any other fragments can jam the face, and delay that by over 100 K. Near or below the simulated amounts of Cl*, DFT's layers rebuild the face or react, so their saturation is unsure, and a real face may go on reacting."}, {"member": "AlH(CH3)2", "note": "None up to 923 K in rev-vdW-DF2, r²SCAN+rVV10 and RPBE. With shared crowding, 523 K. How much of it would form wasn't calculated. Any metal from the precursor by itself grows at this compound face's rates, though it would soon cover the face, so such growth may be false. The precursor's carbon has no sink in the model's main runs, so any that stays shuts the face, and limits the growth by assumption. A lack of deposition by the precursor alone, or a window's upper end, is therefore no sign that it's stable. In the other limit, if its carbon can also become graphite with no barrier, which may be too easy, the precursor alone first goes on depositing at 350 °C in rev-vdW-DF2. Only bare C atoms and chains become graphite, so any other fragments can jam the face, and delay that by over 100 K. Growth counts as self-limited at 225 °C in optB88-vdW, but may not be saturated, since at up to 100 K less the deposit rises steeply with a longer dose. Whether the film grows up to 400 °C in rev-vdW-DF2 is reversed if a metal atom can join or leave the film with one halogen, as at a kink. In rev-vdW-DF2 at 275 to 400 °C a dose converts or removes nearly all of the main solid in the one layer within reach, so with a deeper reach it might go on."}, {"member": "AlH3(N(CH3)3)", "note": "None up to 923 K in rev-vdW-DF2, r²SCAN+rVV10, optB88-vdW and RPBE. How much of it would form wasn't calculated. Any metal from the precursor by itself grows at this compound face's rates, though it would soon cover the face, so such growth may be false. The precursor's carbon has no sink in the model's main runs, so any that stays shuts the face, and limits the growth by assumption. A lack of deposition by the precursor alone, or a window's upper end, is therefore no sign that it's stable. In the other limit, if its carbon can also become graphite with no barrier, which may be too easy, the precursor alone first goes on depositing at 350 °C in rev-vdW-DF2. Only bare C atoms and chains become graphite, so any other fragments can jam the face, and delay that by over 100 K. No calculated solid limits how fast AlHCl2, AlH2Cl and AlH3 can leave, so that volatility is assumed. In rev-vdW-DF2 at 250 to 400 °C a dose converts or removes nearly all of the main solid in the one layer within reach, so with a deeper reach it might go on."}, {"member": "AlI3 and then H2", "note": "None up to 923 K in rev-vdW-DF2, r²SCAN+rVV10, optB88-vdW and RPBE. Any metal from the precursor by itself grows at this compound face's rates, though it would soon cover the face, so such growth may be false. The precursor's carbon has no sink in the model's main runs, so any that stays shuts the face, and limits the growth by assumption. A lack of deposition by the precursor alone, or a window's upper end, is therefore no sign that it's stable. In the other limit, if its carbon can also become graphite with no barrier, which may be too easy, the precursor alone first goes on depositing at 350 °C in rev-vdW-DF2. Only bare C atoms and chains become graphite, so any other fragments can jam the face, and delay that by over 100 K."}]}, {"quantity": "the width of the film's window of self-limited growth up to 400 °C, in K (25 for each temperature in it)", "methods_and_checks": ["Our own mean-field simulations of thermal ALD on one face of the film, every 25 °C from 50 to 650 °C, with rate constants from plane-wave DFT: rev-vdW-DF2's structures and vibrations, and each functional's single points. Doses are 10 Pa of the precursor for 2 s and 100 Pa of each co-reactant for 10 s. optB88-vdW is close kin to rev-vdW-DF2, and RPBE has no dispersion, which can give a molecule a false barrier to landing. The model has only the film's own surface and buries free carbon only where a quantity says so, so it can miss the decomposition that ends a real window. It assumes that by-products never return, so that an uphill cycle can run, that a dose of Si or B limits itself, and that just one layer of a compound film can react in a cycle, and mixes freely. It also assumes that H and a co-reactant's own species don't crowd the precursor's, though in DFT's layers they do. Many windows rest on that, so a note gives rev-vdW-DF2's value with shared crowding where it differs. Each cycle has its own list of steps, whose choice can change a carbon-bearing precursor's growth hundreds of times, and decide whether there is any. A full layer can jam, since a step's products need their whole size in it, which can give a false lack of growth. Growth can be very sensitive to those sizes: making one residue 7% smaller cut one cycle's a hundredfold, and giving fragments that differ only in H their own sizes, in place of one, moved some onsets by over 200 K, in several functionals alike. Growth counts as the film's where it's near its composition, the precursor doesn't go on depositing with its residues, and no one foreign solid stays favoured, with over one atom a nm² of its foreign elements on the face, through all the doses (in unlimited growth, the precursor's) of the last cycle, or of most of the last ones where they swing. One usually is after some dose, so a real film may be impure. Growth doesn't count as self-limited where a longer dose of the precursor, or of a co-reactant with Al or Zn, was found to raise the deposit steeply, to several layers. All four functionals put every checked deposition from a halide, a carbonyl or RuO4 too far uphill, by about half of its enthalpy's mean size, so a lack of growth, or etching, may be false even where they agree. This model missed our pass mark against published processes (70% of each outcome right, and temperatures within 50 K, better than guessing their median and 75% in order). So did an earlier version, whose cases guided its changes. It ran at its own doses, on flat faces, and is fitted to no case, but wasn't built blind to any. Growth counted, self-limited or not, at any temperature that the paper tried, unless one foreign solid stayed favoured. The figures are rev-vdW-DF2's. Its new cases are too few for a pass. Of 6 processes that grew the metal, it grew it in 3, but all of those are just old cases with one more dose. In 6 that grew an oxide or a nitride, it grew no metal, but nothing else either. For 7 precursors, its temperatures of decomposition were a mean 219 K from the published ones (42% of the absolute temperature; +162 K with its sign), or 120 K (23%; +40 K) if their carbon can become graphite, against 85 K for guessing their median. Many of the published ones are only upper bounds, and one is disputed. On the old cases, which are no test of the changes, it grew the metal in 19 of the 24 that did (RPBE in 4, and rev-vdW-DF2 in 2 if every adsorbate crowds every other), and wrongly in 3 of the 11 that didn't. It was off by 78 K (16%; +58 K) in 18 lowest reported temperatures of growth, against 47 K for guessing, and by 267 K (50%; +255 K) in 8 of decomposition, or 126 K (24%; +37 K) with graphite, against 86 K. Temperatures outside 50 to 650 °C count as those ends, and without graphite 9 of the 15 precursors didn't decompose below 650 °C. Most of the processes that grew the metal burn the ligands of Ru, Rh or Ir, and none confirms the model's growth from a chloride, or of a silicide or an aluminide. The model also missed our pass mark on published processes for Co, Cu, Ni, Pt, W and four nitrides, with no silicide or aluminide among them. They were listed beforehand, but the model was then changed after runs on closely related cycles, and a few weren't calculated. In rev-vdW-DF2 it grew the metal in 13 of 15 that did (7 if every adsorbate crowds every other, and 4 in RPBE), though two of those were only a Cu precursor's own decomposition. The count stayed at 13 until more of nitrogen's steps were added, which made it 14, but that came after these results had been seen, so the gain is no test. It grew the metal in just 2 of 12 more that had been set aside as poorer tests. It grew a conducting nitride in 2 of 10 that did, and only from 450 °C. Of 28 that gave an oxide, another nitride or nothing, it wrongly grew the conductor in 11 (4 with that crowding), and nothing in 14. With O₂ or O₃ as the only co-reactant, all 12 processes of Co, Cu, Ni and W really gave oxides, but it gave the metal in 7. It was off by a mean 122 K (23% of the absolute temperature; +89 K with its sign) in 11 lowest reported temperatures of growth, most of all on the nitrides, against 79 K for guessing their median. In 11 temperatures of decomposition, many only bounds and none on Cu or Ni, it was off by 264 K (51%; +264 K), or 135 K (26%; +84 K) with graphite, against 66 K. Those figures count as 650 °C the 2 that didn't grow below that, and the 7 that didn't decompose (1 with graphite)."], "members": [{"member": "Al(C2H5)3", "note": "Any metal from the precursor by itself grows at this compound face's rates, though it would soon cover the face, so such growth may be false. The precursor's carbon has no sink in the model's main runs, so any that stays shuts the face, and limits the growth by assumption. A lack of deposition by the precursor alone, or a window's upper end, is therefore no sign that it's stable. In the other limit, if its carbon can also become graphite with no barrier, which may be too easy, the precursor alone first goes on depositing at 350 °C in rev-vdW-DF2. Only bare C atoms and chains become graphite, so any other fragments can jam the face, and delay that by over 100 K. In rev-vdW-DF2 at 275 to 400 °C a dose converts or removes nearly all of the main solid in the one layer within reach, so with a deeper reach it might go on.", "rev-vdW-DF2": 0.0, "r²SCAN+rVV10": 0.0, "optB88-vdW": 0.0, "RPBE": 0.0}, {"member": "Al(CH3)2Cl and then H2", "note": "Any metal from the precursor by itself grows at this compound face's rates, though it would soon cover the face, so such growth may be false. The precursor's carbon has no sink in the model's main runs, so any that stays shuts the face, and limits the growth by assumption. A lack of deposition by the precursor alone, or a window's upper end, is therefore no sign that it's stable. In the other limit, if its carbon can also become graphite with no barrier, which may be too easy, the precursor alone first goes on depositing at 350 °C in rev-vdW-DF2. Only bare C atoms and chains become graphite, so any other fragments can jam the face, and delay that by over 100 K. No calculated solid limits how fast AlHCl2 can leave, so that volatility is assumed. In r²SCAN+rVV10 the equations couldn't be integrated at some temperatures up to 400 °C, which count as giving no growth. In rev-vdW-DF2 at 325 to 400 °C a dose converts or removes nearly all of the main solid in the one layer within reach, so with a deeper reach it might go on.", "rev-vdW-DF2": 0.0, "optB88-vdW": 0.0, "RPBE": 0.0}, {"member": "Al(CH3)3", "note": "With shared crowding, 75 K. At 275 °C rev-vdW-DF2 favours solid TaC after Al(CH3)3, by 0.78 eV an atom. The model keeps such atoms on top, for another dose to remove, so a real film may be less pure, or that solid. Any metal from the precursor by itself grows at this compound face's rates, though it would soon cover the face, so such growth may be false. The precursor's carbon has no sink in the model's main runs, so any that stays shuts the face, and limits the growth by assumption. A lack of deposition by the precursor alone, or a window's upper end, is therefore no sign that it's stable. In the other limit, if its carbon can also become graphite with no barrier, which may be too easy, the precursor alone first goes on depositing at 350 °C in rev-vdW-DF2. Only bare C atoms and chains become graphite, so any other fragments can jam the face, and delay that by over 100 K. Growth counts as self-limited at 250 to 275 °C in r²SCAN+rVV10, but may not be saturated, since at up to 100 K less the deposit rises steeply with a longer dose. In rev-vdW-DF2 at 250 to 400 °C a dose converts or removes nearly all of the main solid in the one layer within reach, so with a deeper reach it might go on.", "r²SCAN+rVV10": 0.0, "optB88-vdW": 0.0, "RPBE": 0.0}, {"member": "Al(CH3)3 and then H2", "note": "Any metal from the precursor by itself grows at this compound face's rates, though it would soon cover the face, so such growth may be false. The precursor's carbon has no sink in the model's main runs, so any that stays shuts the face, and limits the growth by assumption. A lack of deposition by the precursor alone, or a window's upper end, is therefore no sign that it's stable. In the other limit, if its carbon can also become graphite with no barrier, which may be too easy, the precursor alone first goes on depositing at 350 °C in rev-vdW-DF2. Only bare C atoms and chains become graphite, so any other fragments can jam the face, and delay that by over 100 K. In rev-vdW-DF2 at 250 to 400 °C a dose converts or removes nearly all of the main solid in the one layer within reach, so with a deeper reach it might go on.", "rev-vdW-DF2": 0.0, "optB88-vdW": 0.0, "RPBE": 0.0}, {"member": "Al(CH3CH(CH2)CH3)3", "note": "Any metal from the precursor by itself grows at this compound face's rates, though it would soon cover the face, so such growth may be false. The precursor's carbon has no sink in the model's main runs, so any that stays shuts the face, and limits the growth by assumption. A lack of deposition by the precursor alone, or a window's upper end, is therefore no sign that it's stable. In the other limit, if its carbon can also become graphite with no barrier, which may be too easy, the precursor alone first goes on depositing at 350 °C in rev-vdW-DF2. Only bare C atoms and chains become graphite, so any other fragments can jam the face, and delay that by over 100 K. Whether the film grows up to 400 °C in rev-vdW-DF2 is reversed if a metal atom can join or leave the film with one halogen, as at a kink. In rev-vdW-DF2 at 275 to 400 °C a dose converts or removes nearly all of the main solid in the one layer within reach, so with a deeper reach it might go on. Near or below the simulated amounts of H*, DFT's layers rebuild the face or react, so their saturation is unsure, and a real face may go on reacting.", "rev-vdW-DF2": 0.0, "r²SCAN+rVV10": 0.0, "optB88-vdW": 0.0, "RPBE": 0.0}, {"member": "Al(N(CH3)2)3 and then H2", "note": "Any metal from the precursor by itself grows at this compound face's rates, though it would soon cover the face, so such growth may be false. The precursor's carbon has no sink in the model's main runs, so any that stays shuts the face, and limits the growth by assumption. A lack of deposition by the precursor alone, or a window's upper end, is therefore no sign that it's stable. In the other limit, if its carbon can also become graphite with no barrier, which may be too easy, the precursor alone first goes on depositing at 350 °C in rev-vdW-DF2. Only bare C atoms and chains become graphite, so any other fragments can jam the face, and delay that by over 100 K. No calculated solid limits how fast AlHCl2 can leave, so that volatility is assumed. Near or below the simulated amounts of N*, DFT's layers rebuild the face or react, so their saturation is unsure, and a real face may go on reacting.", "rev-vdW-DF2": 0.0, "r²SCAN+rVV10": 0.0, "optB88-vdW": 0.0, "RPBE": 0.0}, {"member": "AlCl3 and then H2", "note": "Any metal from the precursor by itself grows at this compound face's rates, though it would soon cover the face, so such growth may be false. The precursor's carbon has no sink in the model's main runs, so any that stays shuts the face, and limits the growth by assumption. A lack of deposition by the precursor alone, or a window's upper end, is therefore no sign that it's stable. In the other limit, if its carbon can also become graphite with no barrier, which may be too easy, the precursor alone first goes on depositing at 350 °C in rev-vdW-DF2. Only bare C atoms and chains become graphite, so any other fragments can jam the face, and delay that by over 100 K. Near or below the simulated amounts of Cl*, DFT's layers rebuild the face or react, so their saturation is unsure, and a real face may go on reacting.", "rev-vdW-DF2": 0.0, "r²SCAN+rVV10": 0.0, "optB88-vdW": 0.0, "RPBE": 0.0}, {"member": "AlH(CH3)2", "note": "Any metal from the precursor by itself grows at this compound face's rates, though it would soon cover the face, so such growth may be false. The precursor's carbon has no sink in the model's main runs, so any that stays shuts the face, and limits the growth by assumption. A lack of deposition by the precursor alone, or a window's upper end, is therefore no sign that it's stable. In the other limit, if its carbon can also become graphite with no barrier, which may be too easy, the precursor alone first goes on depositing at 350 °C in rev-vdW-DF2. Only bare C atoms and chains become graphite, so any other fragments can jam the face, and delay that by over 100 K. Growth counts as self-limited at 225 °C in optB88-vdW, but may not be saturated, since at up to 100 K less the deposit rises steeply with a longer dose. Whether the film grows up to 400 °C in rev-vdW-DF2 is reversed if a metal atom can join or leave the film with one halogen, as at a kink. In rev-vdW-DF2 at 275 to 400 °C a dose converts or removes nearly all of the main solid in the one layer within reach, so with a deeper reach it might go on.", "rev-vdW-DF2": 0.0, "r²SCAN+rVV10": 0.0, "RPBE": 0.0}, {"member": "AlH3(N(CH3)3)", "note": "Any metal from the precursor by itself grows at this compound face's rates, though it would soon cover the face, so such growth may be false. The precursor's carbon has no sink in the model's main runs, so any that stays shuts the face, and limits the growth by assumption. A lack of deposition by the precursor alone, or a window's upper end, is therefore no sign that it's stable. In the other limit, if its carbon can also become graphite with no barrier, which may be too easy, the precursor alone first goes on depositing at 350 °C in rev-vdW-DF2. Only bare C atoms and chains become graphite, so any other fragments can jam the face, and delay that by over 100 K. No calculated solid limits how fast AlHCl2, AlH2Cl and AlH3 can leave, so that volatility is assumed. In rev-vdW-DF2 at 250 to 400 °C a dose converts or removes nearly all of the main solid in the one layer within reach, so with a deeper reach it might go on.", "rev-vdW-DF2": 0.0, "r²SCAN+rVV10": 0.0, "optB88-vdW": 0.0, "RPBE": 0.0}, {"member": "AlI3 and then H2", "note": "Any metal from the precursor by itself grows at this compound face's rates, though it would soon cover the face, so such growth may be false. The precursor's carbon has no sink in the model's main runs, so any that stays shuts the face, and limits the growth by assumption. A lack of deposition by the precursor alone, or a window's upper end, is therefore no sign that it's stable. In the other limit, if its carbon can also become graphite with no barrier, which may be too easy, the precursor alone first goes on depositing at 350 °C in rev-vdW-DF2. Only bare C atoms and chains become graphite, so any other fragments can jam the face, and delay that by over 100 K.", "rev-vdW-DF2": 0.0, "r²SCAN+rVV10": 0.0, "optB88-vdW": 0.0, "RPBE": 0.0}]}]}